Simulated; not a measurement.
{"title": "Ordered monolayers of R–COOH (R = phenyl) on bare RuAl(110)", "method": "Plane-wave PAW DFT in VASP 6.6.1, at 0 K with no vibrations. rev-vdW-DF2 relaxed the structures, and r²SCAN+rVV10, optB88-vdW and BEEF-vdW are single points on those. The three vdW-DFs use VASP's recommended PAW datasets at 500 eV, and r²SCAN+rVV10 harder ones at 600 eV. The single points have real-space projectors, a dipole correction and on a metal a finer mesh of k-points than the relaxations. Smearing is Gaussian, of 0.15 eV on a metal and otherwise 0.03, and energies are extrapolated to none. At each density, rigid molecules with extended chains were packed from random starts, the learned potential PET-MAD-S with D3 relaxed and varied the best of those, and DFT relaxed the lowest few. The free molecule is the lowest of up to four conformers, with its chain extended. A further search started with a ring lying flat on the face, and kept only layers whose every molecule is bound to it.", "known_errors": "This kind of calculation missed our marks against measured monolayers, each of which was compared at its measured density, or else at the one with the lowest energy per molecule. For 33 layers the change of work function was off by 0.5 to 0.6 eV (69 to 87%, by the functional), mostly too negative, which is about as poor as guessing one value. Only 8 of those were measured from a clean face, and there rev-vdW-DF2 was off by 0.4 eV (56%). The tilts of 22 were off by 23° (109%), mostly too large. The thicknesses of 13 were off by 18%, and the densities of 18 by 19%, both mostly too small. The energies are unchecked. A second, harder search of 55 random layers found a packing over 0.1 eV lower for 3 of them, by up to 0.3 eV (16%). It moved their changes of work function, which depend strongly on the packing, by about 0.14 eV (12%) on average, and by up to 1.6 eV. Finer k-points moved 16 layers' energies by at most 0.02 eV (0.3% on average). The layer is a perfect crystal with at most three molecules in its cell, on a flat face. So small a cell can space the heads unevenly, which overstates a layer's crowding. A real layer has disordered chains, domains and pinholes, and may rebuild the face, as thiolates do on Cu, Ag and Au by binding adatoms. The search started from the stated form of the head, with acidic protons free to move, so another form may be lower. No barrier to forming the layer, or to its falling apart, was calculated. The energies leave out the entropy that a gas loses on binding, and any solvent, so they don't by themselves say which density forms. ", "face": {"name": "bare RuAl(110)", "made": "The slab was cut from the bulk crystal, with 4 atomic layers. The lowest 2 are held at the bulk's places. It keeps the lattice constants of r²SCAN+rVV10, and was relaxed again in each layer's own cell.", "caveat": "In r²SCAN+rVV10 this slab is slightly lower with weak magnetic moments, which may be an artefact of the functional."}, "molecule": {"formula": "C₇H₆O₂", "smiles": "OC(=O)c1ccccc1", "R": "phenyl"}, "equation": "R–COOH → RCOO* + ½ H₂", "notation": "* marks what is on the face, and a negative energy is downhill from the clean face and the gas. A tilt is from the face's normal, and the thickness runs from the clean face's highest atom to each molecule's highest, both other than H, and is averaged over the cell's molecules. The change of work function is that of the vacuum level over the face, against that under the slab.", "layers": [{"molecules_per_nm²": 3.99, "area_per_molecule_Å²": 25.1, "molecules_in_the_cell": 2, "k_points": "7×5", "energy_of_the_equation_per_molecule_eV": {"rev-vdW-DF2": -1.67, "r²SCAN+rVV10": -1.76, "optB88-vdW": -1.87, "BEEF-vdW": -1.37}, "energy_per_area_in_rev-vdW-DF2_eV_per_nm²": -6.7, "change_of_work_function_eV": {"rev-vdW-DF2": -1.53, "r²SCAN+rVV10": -1.58, "optB88-vdW": -1.5, "BEEF-vdW": -1.42}, "work_function_of_the_clean_slab_eV": {"rev-vdW-DF2": 4.94, "r²SCAN+rVV10": 4.81, "optB88-vdW": 4.92, "BEEF-vdW": 4.91}, "tilt_of_each_tail_degrees": [5, 13], "thickness_Å": 6.9, "each_molecule's_bonds_to_the_face_Å": ["O–Ru 2.11, O–Ru 2.12", "O–Al 1.93, O–Ru 2.12, O–Ru 2.55"], "packings_relaxed_with_the_potential": 78, "DFT's_other_packings_above_it_eV_per_molecule": [0.0, 0.01, 0.06]}, {"molecules_per_nm²": 3.19, "area_per_molecule_Å²": 31.3, "molecules_in_the_cell": 2, "k_points": "5×6", "energy_of_the_equation_per_molecule_eV": {"rev-vdW-DF2": -1.82, "r²SCAN+rVV10": -1.95, "optB88-vdW": -1.83, "BEEF-vdW": -1.0}, "energy_per_area_in_rev-vdW-DF2_eV_per_nm²": -5.8, "change_of_work_function_eV": {"rev-vdW-DF2": -1.14, "r²SCAN+rVV10": -1.17, "optB88-vdW": -1.09, "BEEF-vdW": -1.01}, "work_function_of_the_clean_slab_eV": {"rev-vdW-DF2": 4.95, "r²SCAN+rVV10": 4.82, "optB88-vdW": 4.92, "BEEF-vdW": 4.91}, "tilt_of_each_tail_degrees": [87, 2], "thickness_Å": 4.9, "each_molecule's_bonds_to_the_face_Å": ["O–Al 1.94, O–Al 1.97, C–Ru 2.15, C–Ru 2.22, C–Ru 2.24, O–Ru 2.26, C–Ru 2.32, O–Ru 2.34, C–Ru 2.37, C–Ru 2.48", "O–Ru 2.11, O–Ru 2.11"], "packings_relaxed_with_the_potential": 80, "DFT's_other_packings_above_it_eV_per_molecule": [0.2, 0.22], "doubts": ["Some of these results are doubtful; see the notes after them."], "notes_on_the_results": {"doubts": ["A carboxylate has bent over, and binds through its carbon too, with two single C–O bonds. Its dipole is unlike the upright form's.", "A ring has leant over, and binds the metal through its own carbons, so its values are unlike an upright layer's, which in BEEF-vdW is often the lower."]}}], "between_the_densities": {"molecules_per_nm²_with_the_lowest_energy_per_molecule": {"rev-vdW-DF2": 3.19, "r²SCAN+rVV10": 3.19, "optB88-vdW": 3.99, "BEEF-vdW": 3.99}, "one_density_is_within_0.05_eV_of_the_lowest_in_every_method": false, "energy_of_each_added_molecule_eV": {"from 3.19 to 3.99 per nm²": {"rev-vdW-DF2": -1.1, "r²SCAN+rVV10": -1.0, "optB88-vdW": -2.0, "BEEF-vdW": -2.9}}, "note": "An added molecule's energy is a small difference between two layers, which magnifies their errors several times."}, "structure_of_one_layer": {"molecules_per_nm²": 3.99, "cell_Å": [[5.954, 0.0, 0.0], [0.0, 8.42, 0.0], [0.0, 0.0, 30.0]], "atoms_Å": ["Ru 2.98 6.31 1.00 held", "Al 4.47 0.00 1.00 held", "Ru 2.98 0.00 3.10 held", "Al 4.47 2.10 3.10 held", "Ru 2.97 2.12 5.21", "Al 4.47 4.21 5.21", "Ru 3.02 4.21 7.37", "Al 4.46 6.36 7.24", "Ru 2.98 2.10 1.00 held", "Al 4.47 4.21 1.00 held", "Ru 2.98 4.21 3.10 held", "Al 4.47 6.31 3.10 held", "Ru 2.95 6.31 5.23", "Al 4.47 -0.00 5.20", "Ru 2.96 0.02 7.35", "Al 4.46 2.03 7.27", "Ru 0.00 6.31 1.00 held", "Al 1.49 0.00 1.00 held", "Ru 0.00 0.00 3.10 held", "Al 1.49 2.10 3.10 held", "Ru 0.00 2.11 5.21", "Al 1.48 4.21 5.23", "Ru -0.09 4.16 7.39", "Al 1.45 6.24 7.45", "Ru 0.00 2.10 1.00 held", "Al 1.49 4.21 1.00 held", "Ru 0.00 4.21 3.10 held", "Al 1.49 6.31 3.10 held", "Ru 0.02 6.30 5.24", "Al 1.50 0.01 5.20", "Ru 0.05 0.04 7.28", "Al 1.50 2.16 7.31", "O 3.27 4.39 9.45", "C 4.39 4.22 10.06", "O 5.53 4.14 9.49", "C 4.33 4.09 11.54", "C 3.19 4.52 12.23", "C 3.15 4.42 13.62", "C 4.22 3.86 14.32", "C 5.34 3.40 13.62", "C 5.41 3.52 12.24", "H 2.36 4.95 11.67", "H 2.27 4.79 14.16", "H 4.18 3.77 15.41", "H 6.18 2.94 14.16", "H 6.29 3.19 11.68", "O 0.93 6.97 9.16", "C 1.75 7.67 9.91", "O 2.79 8.23 9.45", "C 1.43 7.79 11.35", "C 2.29 8.52 12.19", "C 2.00 8.63 13.55", "C 0.85 8.01 14.07", "C -0.01 7.30 13.23", "C 0.28 7.19 11.87", "H 3.18 8.99 11.77", "H 2.67 9.19 14.20", "H 0.63 8.09 15.13", "H -0.91 6.83 13.63", "H -0.38 6.64 11.20"]}, "run_times": ["rev-vdW-DF2 relaxation of a molecule in VASP, with the learned potential PET-MAD-S choosing the steps (15 atoms): 346 s on 32 vCPUs (AMD EPYC).", "single points of a molecule in VASP, in rev-vdW-DF2, optB88-vdW, BEEF-vdW (15 atoms): 244 s on 32 vCPUs (AMD EPYC).", "single points of a molecule in VASP, in r²SCAN+rVV10 (15 atoms): 182 s on 32 vCPUs (AMD EPYC).", "rev-vdW-DF2 relaxation of a molecule in VASP, with the learned potential PET-MAD-S choosing the steps (2 atoms): 160 s on 8 vCPUs (AMD EPYC).", "single points of a molecule in VASP, in rev-vdW-DF2, optB88-vdW, BEEF-vdW (2 atoms): 206 s on 8 vCPUs (AMD EPYC).", "single points of a molecule in VASP, in r²SCAN+rVV10 (2 atoms): 183 s on 8 vCPUs (AMD EPYC).", "search over packings with the learned potential PET-MAD-S and D3, 4 runs (60 to 68 atoms): 274 to 420 s each on 32 vCPUs (AMD EPYC, Intel Xeon).", "rev-vdW-DF2 relaxation in VASP, with the learned potential PET-MAD-S choosing the steps, 8 runs (60 to 68 atoms): 737 to 2,241 s each on 32 vCPUs (AMD EPYC, Intel Xeon).", "rev-vdW-DF2 relaxation in VASP, with the learned potential PET-MAD-S choosing the steps, 7 runs (32 to 40 atoms): 639 to 1,566 s each on 16 vCPUs (AMD EPYC, Intel Xeon).", "single points in VASP, in rev-vdW-DF2, optB88-vdW, BEEF-vdW, 4 runs (60 to 68 atoms): 1,949 to 3,425 s each on 32 vCPUs (AMD EPYC, Intel Xeon).", "single points in VASP, in rev-vdW-DF2, optB88-vdW, BEEF-vdW, 4 runs (32 to 40 atoms): 1,832 to 3,586 s each on 16 vCPUs (AMD EPYC).", "single points in VASP, in r²SCAN+rVV10, 4 runs (32 to 68 atoms): 2,113 to 5,795 s each on 32 vCPUs (AMD EPYC, Intel Xeon).", "single points in VASP, in rev-vdW-DF2, with spin, 2 runs (60 to 68 atoms): 760 to 828 s each on 32 vCPUs (AMD EPYC)."]}